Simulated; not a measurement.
{"material": "Cm AlGa₃N₄(010) [wurtzite (11-20)] on Pnma TaVO₅(100)", "family": "junctions of semiconductors and insulators", "design": {"substrate": "TaVO5", "film": "AlGa3N4", "fit": 1}, "method": "One abrupt interface between two stoichiometric slabs in vacuum, at 0 K, with the film strained to the substrate. Indices are on the axes of each space group's standard setting. Each crystal was relaxed beforehand in r²SCAN+rVV10 in VASP. The learned potential PET-MAD ranked its faces and endings, and with D3 chose the arrangement, and but for magnetic metals and some other magnets set the film's thinning and inner displacements and each slab's far face, which DFT holds as they are. r²SCAN+rVV10 in our DFT code (PAW, 480 eV, dipole correction) relaxed up to 6 Å on each side of the interface, and the same atoms of each slab alone, for up to three pairs of endings. The values are those of the pair with the highest work of separation less the cost of its two cuts, which is the potential's less what the bare slabs gain in DFT. Band edges are those of the unstrained bulk crystals in HSE06, plus any spin–orbit shift from r²SCAN in VASP, lined up by the atoms' potentials in each slab's middle, and followed to the interface along any field there.", "check_against_measurements": {"summary": "The valence offsets were compared with published measurements on 103 pairs, whatever face was measured, and the conduction offsets on 40, many of them derived from measured gaps. They were 0.91 and 0.93 eV off (root mean square). Half of the valence offsets were within 0.38 eV, but 19 missed by over 1 eV, and the worst by 3.9 eV. Sorted afterwards, those with a face that is said to be made neutral by a partly filled plane, or with a warning of a field, did no better than predicting no change, and those with a gap of over 6 eV were about 1.2 eV off. The work and the dipole are unchecked. About a fifth of the library was added after this comparison: most of its magnets, ordered alloys and semimetals, every crystal of over 24 atoms, and those with Pr, Nd or a noble gas.", "properties": {"valence offset": {"bar": "missed, with a mean error in a change of 0.92 eV, against a bar of 0.35 and 1.76 for predicting no change", "least_change_taken_as_resolved": "0.95 eV"}, "conduction offset": {"bar": "missed, with a mean error in a change of 0.70 eV, against a bar of 0.35 and 1.42 for predicting no change", "least_change_taken_as_resolved": "0.95 eV"}}}, "known_limit": "Our DFT code often warns that a k-mesh, which is shifted off Γ, lacks the crystal's symmetry. For 107 bulk crystals with that warning, the HSE06 gaps were within 0.1 eV of VASP's. Its effect on the slabs is untested.", "warnings": ["Only those faces of TaVO₅ that have small cells were tried, so it may have one of lower energy.", "AlGa₃N₄ is a small ordered cell, which stands for a crystal whose mixed atoms are usually disordered. Its gap and band edges may differ from a random one's by a few tenths of an eV.", "Nothing tests how far the two crystals would react in time, or whether this interface could be grown. Other faces, endings or oxygen contents can give very different values."], "caution": "Some of these results are doubtful; see the notes after them.", "substrate": {"formula": "TaVO5", "space_group": "Pnma", "lattice_lengths_A": [11.886, 5.54, 6.951], "face": "(100)", "cells_in_the_ending": 1, "outer_planes_before_relaxing": "O, V at 1.7 Å, O₂ at 2.1 Å, TaO at 2.7 Å", "on_the_relaxed_bare_face": "each element's outermost atom lies at a depth of 0.0 Å for O, 1.5 Å for V and 2.8 Å for Ta", "hse06_gap_eV": 3.5, "r2scan_rvv10_gap_without_spin_orbit_coupling_eV": 2.52, "spin_orbit_coupling_included": true, "bare_ionisation_energy_eV": 9.42, "bare_electron_affinity_eV": 5.92}, "film": {"formula": "AlGa3N4", "space_group": "Cm", "lattice_lengths_A": [11.642, 3.161, 5.475], "face": "(010)", "cells_in_the_ending": 1, "outer_planes_before_relaxing": "AlGa₃N₄, AlGa₃N₄ at 1.6 Å", "on_the_relaxed_bare_face": "each element's outermost atom lies at a depth of 0.0 Å for N, 0.2 Å for Ga and 0.3 Å for Al", "note": "The lattice lengths are the unstrained crystal's, and the bare levels the strained film's.", "hse06_gap_eV": 3.73, "r2scan_rvv10_gap_without_spin_orbit_coupling_eV": 2.87, "spin_orbit_coupling_included": true, "bare_ionisation_energy_eV": 6.73, "bare_electron_affinity_eV": 3.0}, "fit": "2 cells of AlGa₃N₄(010) on 3 of TaVO₅(100), with [001] along [010], in 115.5 Å² and 360 atoms; the film is strained by +1.5% and +1.2% in the plane and −0.6% along its normal", "values": {"valence_offset_eV": 1.92, "conduction_offset_eV": 2.16, "work_of_separation_J_per_m2": 0.75, "shortest_distance_across_A": 1.81, "interface_dipole_eV": -0.76, "alignment": "staggered (type II), with the lower conduction edge in TaVO₅ and the higher valence edge in AlGa₃N₄"}, "standard_errors": {}, "definitions": {"valence_offset_eV": "The film's valence edge less the substrate's.", "conduction_offset_eV": "The film's conduction edge less the substrate's.", "work_of_separation_J_per_m2": "The energy to part the interface into two relaxed slabs, with the film still strained.", "shortest_distance_across_A": "The shortest distance between an atom of the substrate and one of the film.", "interface_dipole_eV": "How far joining raises the film's levels against the substrate's, from where a common vacuum level puts them."}, "search": ["the learned potential PET-MAD, with D3's dispersion, relaxed 32 placings, and has a work of separation of 0.77 J/m² for this one", "TaVO₅ ends, before relaxing and in one cell of its face, in O, V at 1.7 Å, O₂ at 2.1 Å, TaO at 2.7 Å", "AlGa₃N₄ ends, before relaxing and in one cell of its face, in AlGa₃N₄, AlGa₃N₄ at 1.6 Å", "AlGa₃N₄'s indices are on its ordered cell's axes, and its (010) is the (11-20) face of its parent wurtzite"], "other_endings": [], "bonding": "shortest distance across 1.81 Å (Al–O, the film's atom first); contacts within 1.17 times their covalent radii and 0.7 Å of both atoms' shortest: Al–O 1.7 per nm² at 1.81–1.83 Å, Ga–O 3.5 per nm² at 1.90–2.18 Å, N–V 1.7 per nm² at 1.99–2.05 Å, N–Ta 0.9 per nm² at 2.61 Å", "structure": {"cell_A": [[5.54, 0.0, 0.0], [0.0, 20.853, 0.0], [0.0, 0.0, 56.0]], "symbols": "O V O O O Ta O O Ta O O O V O O V O O O Ta O O Ta O O O V O O V O O O Ta O O Ta O O O V O O V O O O Ta O O Ta O O O V O O V O O O Ta O O Ta O O O V O O V O O O Ta O O Ta O O O V O O V O O O Ta O O Ta O O O V O O V O O O Ta O O Ta O O O V O O V O O O Ta O O Ta O O O V O O V O O O Ta O O Ta O O O V O O V O O O Ta O O Ta O O O V O O V O O O Ta O O Ta O O O V O Ga Ga Ga Al N N N N Ga Ga Ga Al N N N N Ga Ga Ga Al N N N N Ga Ga Ga Al N N N N Ga Ga Ga Al N N N N Ga Ga Ga Al N N N N Ga Ga Ga Al N N N N Ga Ga Ga Al N N N N Ga Ga Ga Al N N N N Ga Ga Ga Al N N N N Ga Ga Ga Al N N N N Ga Ga Ga Al N N N N Ga Ga Ga Al N N N N Ga Ga Ga Al N N N N Ga Ga Ga Al N N N N Ga Ga Ga Al N N N N Ga Ga Ga Al N N N N Ga Ga Ga Al N N N N Ga Ga Ga Al N N N N Ga Ga Ga Al N N N N Ga Ga Ga Al N N N N Ga Ga Ga Al N N N N Ga Ga Ga Al N N N N Ga Ga Ga Al N N N N", "substrate_atoms": 168, "positions_from_the_learned_potential_A": [[4.16, 6.66, 6.91], [4.14, 0.3, 8.36], [0.03, 1.33, 8.59], [2.7, 1.31, 8.56], [4.15, 5.91, 9.53], [1.38, 2.15, 9.67], [0.05, 3.51, 10.09], [2.74, 3.49, 10.07], [4.15, 4.49, 10.83], [1.39, 1.11, 11.17], [5.53, 5.71, 11.83], [2.74, 5.68, 11.82], [1.38, 6.56, 12.14], [4.15, 3.55, 12.61], [1.38, 0.18, 13.73], [4.15, 3.28, 14.32], [0.01, 2.4, 14.71], [2.76, 2.4, 14.71], [4.15, 4.74, 15.2], [1.38, 1.1, 15.46], [0.0, 0.0, 16.16], [2.77, 0.0, 16.16], [4.15, 5.85, 16.85], [1.38, 2.21, 17.11], [5.53, 4.56, 17.61], [2.78, 4.56, 17.61], [1.38, 3.67, 17.99], [4.15, 6.77, 18.58], [1.38, 3.3, 19.68], [4.15, 0.19, 20.26], [0.01, 1.08, 20.65], [2.76, 1.08, 20.65], [4.15, 5.68, 21.15], [1.38, 2.38, 21.41], [0.0, 3.48, 22.1], [2.77, 3.48, 22.1], [4.15, 4.57, 22.79], [1.38, 1.27, 23.05], [5.53, 5.87, 23.55], [2.78, 5.87, 23.55], [1.38, 6.76, 23.94], [4.15, 3.65, 24.52], [1.44, 0.19, 25.66], [4.01, 3.21, 26.12], [5.09, 1.98, 26.31], [2.44, 2.68, 26.39], [4.54, 4.67, 27.07], [1.22, 1.24, 27.28], [5.45, 0.16, 28.13], [2.75, 0.54, 28.16], [4.3, 5.63, 28.62], [0.89, 2.88, 28.4], [5.32, 4.68, 30.12], [2.78, 4.54, 29.15], [1.39, 3.71, 29.83], [1.71, 2.32, 30.68], [4.16, 13.61, 6.91], [4.14, 7.25, 8.36], [0.03, 8.28, 8.59], [2.7, 8.26, 8.56], [4.15, 12.87, 9.53], [1.38, 9.1, 9.67], [0.05, 10.46, 10.09], [2.74, 10.44, 10.07], [4.15, 11.44, 10.83], [1.39, 8.06, 11.17], [5.53, 12.66, 11.83], [2.74, 12.63, 11.82], [1.38, 13.51, 12.14], [4.15, 10.5, 12.61], [1.38, 7.13, 13.73], [4.15, 10.23, 14.32], [0.01, 9.35, 14.71], [2.76, 9.35, 14.71], [4.15, 11.7, 15.2], [1.38, 8.05, 15.46], [0.0, 6.95, 16.16], [2.77, 6.95, 16.16], [4.15, 12.8, 16.85], [1.38, 9.16, 17.11], [5.53, 11.51, 17.61], [2.78, 11.51, 17.61], [1.38, 10.62, 17.99], [4.15, 13.72, 18.58], [1.38, 10.25, 19.68], [4.15, 7.15, 20.26], [0.01, 8.03, 20.65], [2.76, 8.03, 20.65], [4.15, 12.63, 21.15], [1.38, 9.33, 21.41], [0.0, 10.43, 22.1], [2.77, 10.43, 22.1], [4.15, 11.53, 22.79], [1.38, 8.22, 23.05], [5.53, 12.82, 23.55], [2.78, 12.82, 23.55], [1.38, 13.71, 23.94], [4.15, 10.6, 24.52], [1.37, 6.98, 25.7], [4.22, 10.06, 26.15], [0.09, 9.25, 26.62], [2.93, 9.04, 26.32], [3.92, 11.47, 27.22], [1.52, 7.9, 27.36], [0.25, 6.88, 28.33], [3.03, 6.97, 28.14], [4.12, 12.54, 28.73], [1.89, 9.39, 28.69], [0.11, 11.5, 29.36], [2.7, 11.93, 29.93], [1.26, 10.29, 29.97], [0.07, 9.3, 30.56], [4.16, 20.57, 6.91], [4.14, 14.2, 8.36], [0.03, 15.23, 8.59], [2.7, 15.21, 8.56], [4.15, 19.82, 9.53], [1.38, 16.05, 9.67], [0.05, 17.42, 10.09], [2.74, 17.4, 10.07], [4.15, 18.39, 10.83], [1.39, 15.01, 11.17], [5.53, 19.61, 11.83], [2.74, 19.58, 11.82], [1.38, 20.47, 12.14], [4.15, 17.45, 12.61], [1.38, 14.08, 13.73], [4.15, 17.18, 14.32], [0.01, 16.3, 14.71], [2.76, 16.3, 14.71], [4.15, 18.65, 15.2], [1.38, 15.0, 15.46], [0.0, 13.9, 16.16], [2.77, 13.9, 16.16], [4.15, 19.75, 16.85], [1.38, 16.11, 17.11], [5.53, 18.46, 17.61], [2.78, 18.46, 17.61], [1.38, 17.57, 17.99], [4.15, 20.68, 18.58], [1.38, 17.2, 19.68], [4.15, 14.1, 20.26], [0.01, 14.98, 20.65], [2.76, 14.98, 20.65], [4.15, 19.58, 21.15], [1.38, 16.28, 21.41], [0.0, 17.38, 22.1], [2.77, 17.38, 22.1], [4.15, 18.48, 22.79], [1.38, 15.17, 23.05], [5.53, 19.77, 23.55], [2.78, 19.77, 23.55], [1.38, 20.66, 23.94], [4.15, 17.56, 24.52], [1.35, 14.05, 25.67], [4.07, 17.12, 26.15], [5.37, 16.17, 26.52], [2.65, 16.34, 26.6], [4.24, 18.85, 26.72], [1.33, 14.88, 27.42], [5.44, 13.88, 28.22], [2.76, 13.91, 28.13], [3.92, 19.83, 28.22], [1.07, 16.32, 28.79], [4.92, 18.75, 29.42], [2.18, 18.86, 28.45], [1.01, 17.95, 29.3], [1.58, 17.94, 30.82], [1.42, 3.96, 48.86], [5.5, 1.34, 48.84], [1.44, 19.6, 48.85], [5.51, 6.57, 48.82], [1.63, 2.14, 48.99], [5.31, 20.39, 49.09], [1.58, 7.36, 49.04], [5.34, 4.81, 49.05], [4.37, 9.28, 47.56], [2.57, 6.69, 47.55], [4.38, 4.08, 47.56], [2.57, 1.48, 47.53], [4.42, 7.31, 47.5], [2.56, 4.73, 47.52], [4.35, 2.11, 47.51], [2.56, 20.42, 47.52], [1.62, 4.06, 45.92], [5.33, 1.47, 45.91], [1.62, 19.71, 45.91], [5.33, 6.68, 45.91], [1.66, 2.08, 45.93], [5.32, 20.36, 45.95], [1.59, 7.32, 45.94], [5.32, 4.76, 45.94], [4.4, 9.28, 44.37], [2.55, 6.69, 44.37], [4.4, 4.08, 44.37], [2.55, 1.47, 44.37], [4.43, 7.29, 44.37], [2.56, 4.72, 44.37], [4.35, 2.11, 44.37], [2.57, 20.4, 44.37], [1.63, 4.06, 42.8], [5.32, 1.48, 42.8], [1.63, 19.72, 42.8], [5.32, 6.68, 42.8], [1.66, 2.08, 42.8], [5.33, 20.36, 42.8], [1.58, 7.32, 42.8], [5.34, 4.76, 42.8], [4.4, 9.28, 41.23], [2.55, 6.69, 41.23], [4.4, 4.08, 41.23], [2.55, 1.47, 41.23], [4.43, 7.29, 41.23], [2.56, 4.72, 41.23], [4.35, 2.11, 41.23], [2.57, 20.4, 41.23], [1.63, 4.06, 39.66], [5.32, 1.48, 39.66], [1.63, 19.72, 39.66], [5.32, 6.68, 39.66], [1.66, 2.08, 39.66], [5.33, 20.36, 39.66], [1.58, 7.32, 39.66], [5.34, 4.76, 39.66], [4.4, 9.28, 38.09], [2.55, 6.69, 38.09], [4.4, 4.08, 38.09], [2.55, 1.47, 38.09], [4.43, 7.29, 38.09], [2.56, 4.72, 38.09], [4.35, 2.11, 38.09], [2.57, 20.4, 38.09], [1.6, 4.07, 36.5], [5.33, 1.48, 36.51], [1.64, 19.72, 36.51], [5.3, 6.69, 36.51], [1.65, 2.09, 36.54], [5.35, 20.37, 36.54], [1.56, 7.34, 36.53], [5.31, 4.77, 36.5], [4.36, 9.28, 34.92], [2.5, 6.7, 34.96], [4.36, 4.07, 34.93], [2.55, 1.46, 34.98], [4.38, 7.3, 34.96], [2.51, 4.74, 34.92], [4.34, 2.11, 34.98], [2.58, 20.4, 34.98], [1.53, 4.02, 33.35], [5.32, 1.49, 33.33], [1.64, 19.72, 33.34], [5.22, 6.68, 33.34], [1.63, 2.08, 33.46], [5.36, 20.38, 33.41], [1.46, 7.35, 33.37], [5.26, 4.78, 33.33], [4.2, 9.17, 31.83], [2.56, 6.52, 32.06], [4.25, 4.01, 31.84], [2.65, 1.44, 31.94], [4.2, 7.3, 31.91], [2.4, 4.69, 31.74], [4.32, 2.16, 31.89], [2.61, 20.47, 31.88], [1.42, 14.38, 48.86], [5.5, 11.77, 48.84], [1.44, 9.18, 48.85], [5.51, 17.0, 48.82], [1.63, 12.56, 48.99], [5.31, 9.96, 49.09], [1.58, 17.79, 49.04], [5.34, 15.24, 49.05], [4.37, 19.71, 47.56], [2.57, 17.11, 47.55], [4.38, 14.51, 47.56], [2.57, 11.91, 47.53], [4.42, 17.73, 47.5], [2.56, 15.15, 47.52], [4.35, 12.54, 47.51], [2.56, 9.99, 47.52], [1.62, 14.49, 45.92], [5.33, 11.89, 45.91], [1.62, 9.29, 45.91], [5.33, 17.11, 45.91], [1.66, 12.5, 45.93], [5.32, 9.93, 45.95], [1.59, 17.74, 45.94], [5.32, 15.19, 45.94], [4.4, 19.7, 44.37], [2.55, 17.12, 44.37], [4.4, 14.51, 44.37], [2.55, 11.9, 44.37], [4.43, 17.72, 44.37], [2.56, 15.15, 44.37], [4.35, 12.53, 44.37], [2.57, 9.97, 44.37], [1.63, 14.49, 42.8], [5.32, 11.9, 42.8], [1.63, 9.29, 42.8], [5.32, 17.11, 42.8], [1.66, 12.51, 42.8], [5.33, 9.93, 42.8], [1.58, 17.75, 42.8], [5.34, 15.19, 42.8], [4.4, 19.7, 41.23], [2.55, 17.12, 41.23], [4.4, 14.51, 41.23], [2.55, 11.9, 41.23], [4.43, 17.72, 41.23], [2.56, 15.15, 41.23], [4.35, 12.53, 41.23], [2.57, 9.97, 41.23], [1.63, 14.49, 39.66], [5.32, 11.9, 39.66], [1.63, 9.29, 39.66], [5.32, 17.11, 39.66], [1.66, 12.51, 39.66], [5.33, 9.93, 39.66], [1.58, 17.75, 39.66], [5.34, 15.19, 39.66], [4.4, 19.7, 38.09], [2.55, 17.12, 38.09], [4.4, 14.51, 38.09], [2.55, 11.9, 38.09], [4.43, 17.72, 38.09], [2.56, 15.15, 38.09], [4.35, 12.53, 38.09], [2.57, 9.97, 38.09], [1.64, 14.47, 36.51], [5.33, 11.89, 36.5], [1.62, 9.31, 36.49], [5.35, 17.1, 36.55], [1.67, 12.49, 36.5], [5.31, 9.93, 36.5], [1.59, 17.75, 36.56], [5.36, 15.18, 36.55], [4.4, 19.71, 34.99], [2.59, 17.11, 35.02], [4.43, 14.5, 34.99], [2.58, 11.9, 34.9], [4.45, 17.72, 35.04], [2.59, 15.13, 34.97], [4.39, 12.52, 34.93], [2.52, 9.97, 34.88], [1.66, 14.49, 33.34], [5.4, 11.93, 33.3], [1.54, 9.32, 33.27], [5.37, 17.13, 33.46], [1.74, 12.51, 33.3], [5.24, 9.96, 33.32], [1.6, 17.75, 33.52], [5.4, 15.22, 33.44], [4.21, 19.58, 32.1], [2.68, 17.02, 32.05], [4.29, 14.49, 32.09], [2.8, 11.96, 31.77], [4.38, 17.76, 32.07], [2.6, 15.17, 31.83], [4.48, 12.68, 31.83], [2.44, 10.08, 31.67]], "relaxed_positions_A": [[4.16, 6.66, 6.91], [4.14, 0.3, 8.36], [0.03, 1.33, 8.59], [2.7, 1.31, 8.56], [4.15, 5.91, 9.53], [1.38, 2.15, 9.67], [0.05, 3.51, 10.09], [2.74, 3.49, 10.07], [4.15, 4.49, 10.83], [1.39, 1.11, 11.17], [5.53, 5.71, 11.83], [2.74, 5.68, 11.82], [1.38, 6.56, 12.14], [4.15, 3.55, 12.61], [1.38, 0.18, 13.73], [4.15, 3.28, 14.32], [0.01, 2.4, 14.71], [2.76, 2.4, 14.71], [4.15, 4.74, 15.2], [1.38, 1.1, 15.46], [0.0, 0.0, 16.16], [2.77, 0.0, 16.16], [4.15, 5.85, 16.85], [1.38, 2.21, 17.11], [5.53, 4.56, 17.61], [2.78, 4.56, 17.61], [1.38, 3.67, 17.99], [4.15, 6.77, 18.58], [1.38, 3.3, 19.68], [4.15, 0.19, 20.26], [0.01, 1.08, 20.65], [2.76, 1.08, 20.65], [4.15, 5.68, 21.15], [1.38, 2.38, 21.41], [0.0, 3.48, 22.1], [2.77, 3.48, 22.1], [4.15, 4.57, 22.79], [1.38, 1.27, 23.05], [5.53, 5.87, 23.55], [2.78, 5.87, 23.55], [1.38, 6.76, 23.94], [4.15, 3.65, 24.52], [1.5, 0.16, 25.61], [4.08, 3.17, 26.12], [5.2, 1.96, 26.15], [2.54, 2.59, 26.37], [4.62, 4.62, 27.06], [1.23, 1.27, 27.3], [5.39, 0.09, 27.9], [2.71, 0.49, 28.2], [4.29, 5.58, 28.6], [0.92, 2.82, 28.32], [5.32, 4.55, 30.07], [2.81, 4.46, 29.07], [1.42, 3.68, 29.89], [1.57, 2.2, 30.6], [4.16, 13.61, 6.91], [4.14, 7.25, 8.36], [0.03, 8.28, 8.59], [2.7, 8.26, 8.56], [4.15, 12.87, 9.53], [1.38, 9.1, 9.67], [0.05, 10.46, 10.09], [2.74, 10.44, 10.07], [4.15, 11.44, 10.83], [1.39, 8.06, 11.17], [5.53, 12.66, 11.83], [2.74, 12.63, 11.82], [1.38, 13.51, 12.14], [4.15, 10.5, 12.61], [1.38, 7.13, 13.73], [4.15, 10.23, 14.32], [0.01, 9.35, 14.71], [2.76, 9.35, 14.71], [4.15, 11.7, 15.2], [1.38, 8.05, 15.46], [0.0, 6.95, 16.16], [2.77, 6.95, 16.16], [4.15, 12.8, 16.85], [1.38, 9.16, 17.11], [5.53, 11.51, 17.61], [2.78, 11.51, 17.61], [1.38, 10.62, 17.99], [4.15, 13.72, 18.58], [1.38, 10.25, 19.68], [4.15, 7.15, 20.26], [0.01, 8.03, 20.65], [2.76, 8.03, 20.65], [4.15, 12.63, 21.15], [1.38, 9.33, 21.41], [0.0, 10.43, 22.1], [2.77, 10.43, 22.1], [4.15, 11.53, 22.79], [1.38, 8.22, 23.05], [5.53, 12.82, 23.55], [2.78, 12.82, 23.55], [1.38, 13.71, 23.94], [4.15, 10.6, 24.52], [1.35, 6.97, 25.66], [4.18, 10.07, 26.18], [0.05, 9.22, 26.66], [2.9, 9.03, 26.28], [3.88, 11.44, 27.27], [1.51, 7.87, 27.35], [0.27, 6.83, 28.32], [3.03, 6.88, 28.02], [4.13, 12.47, 28.88], [2.0, 9.26, 28.66], [0.03, 11.31, 29.28], [2.48, 11.8, 29.8], [1.26, 10.13, 29.9], [0.03, 9.12, 30.39], [4.16, 20.57, 6.91], [4.14, 14.2, 8.36], [0.03, 15.23, 8.59], [2.7, 15.21, 8.56], [4.15, 19.82, 9.53], [1.38, 16.05, 9.67], [0.05, 17.42, 10.09], [2.74, 17.4, 10.07], [4.15, 18.39, 10.83], [1.39, 15.01, 11.17], [5.53, 19.61, 11.83], [2.74, 19.58, 11.82], [1.38, 20.47, 12.14], [4.15, 17.45, 12.61], [1.38, 14.08, 13.73], [4.15, 17.18, 14.32], [0.01, 16.3, 14.71], [2.76, 16.3, 14.71], [4.15, 18.65, 15.2], [1.38, 15.0, 15.46], [0.0, 13.9, 16.16], [2.77, 13.9, 16.16], [4.15, 19.75, 16.85], [1.38, 16.11, 17.11], [5.53, 18.46, 17.61], [2.78, 18.46, 17.61], [1.38, 17.57, 17.99], [4.15, 20.68, 18.58], [1.38, 17.2, 19.68], [4.15, 14.1, 20.26], [0.01, 14.98, 20.65], [2.76, 14.98, 20.65], [4.15, 19.58, 21.15], [1.38, 16.28, 21.41], [0.0, 17.38, 22.1], [2.77, 17.38, 22.1], [4.15, 18.48, 22.79], [1.38, 15.17, 23.05], [5.53, 19.77, 23.55], [2.78, 19.77, 23.55], [1.38, 20.66, 23.94], [4.15, 17.56, 24.52], [1.38, 13.96, 25.66], [4.04, 16.96, 26.13], [5.24, 15.87, 26.37], [2.57, 16.27, 26.55], [4.41, 18.47, 27.07], [1.3, 14.81, 27.46], [5.42, 13.8, 28.29], [2.73, 13.92, 28.2], [3.9, 19.81, 28.28], [0.87, 16.37, 28.61], [4.89, 19.09, 29.7], [2.09, 18.84, 28.35], [0.88, 17.99, 29.21], [1.54, 17.83, 30.66], [1.32, 3.78, 48.65], [5.41, 1.17, 48.64], [1.34, 19.43, 48.65], [5.42, 6.4, 48.62], [1.53, 1.97, 48.79], [5.21, 20.21, 48.89], [1.49, 7.19, 48.84], [5.24, 4.64, 48.85], [4.27, 9.11, 47.36], [2.48, 6.51, 47.35], [4.29, 3.91, 47.36], [2.47, 1.31, 47.33], [4.33, 7.13, 47.3], [2.47, 4.56, 47.32], [4.25, 1.94, 47.31], [2.46, 20.24, 47.32], [1.52, 3.89, 45.71], [5.23, 1.29, 45.71], [1.53, 19.54, 45.71], [5.24, 6.51, 45.71], [1.57, 1.9, 45.73], [5.22, 20.18, 45.75], [1.5, 7.14, 45.73], [5.23, 4.59, 45.74], [4.3, 9.1, 44.17], [2.46, 6.52, 44.17], [4.31, 3.91, 44.17], [2.46, 1.3, 44.17], [4.34, 7.12, 44.17], [2.47, 4.55, 44.17], [4.26, 1.94, 44.17], [2.47, 20.23, 44.17], [1.53, 3.89, 42.6], [5.23, 1.3, 42.6], [1.54, 19.55, 42.6], [5.23, 6.51, 42.6], [1.57, 1.91, 42.6], [5.24, 20.19, 42.6], [1.49, 7.15, 42.6], [5.24, 4.59, 42.6], [4.3, 9.1, 41.02], [2.46, 6.52, 41.02], [4.31, 3.91, 41.03], [2.46, 1.3, 41.02], [4.34, 7.12, 41.02], [2.47, 4.55, 41.02], [4.26, 1.94, 41.02], [2.47, 20.23, 41.03], [1.53, 3.89, 39.45], [5.23, 1.3, 39.45], [1.54, 19.55, 39.45], [5.23, 6.51, 39.45], [1.57, 1.91, 39.45], [5.24, 20.19, 39.45], [1.49, 7.15, 39.45], [5.24, 4.59, 39.45], [4.3, 9.1, 37.88], [2.46, 6.52, 37.88], [4.31, 3.91, 37.88], [2.46, 1.3, 37.88], [4.34, 7.12, 37.88], [2.47, 4.55, 37.88], [4.26, 1.94, 37.88], [2.47, 20.23, 37.88], [1.51, 3.89, 36.32], [5.23, 1.29, 36.32], [1.55, 19.54, 36.31], [5.2, 6.52, 36.3], [1.56, 1.92, 36.34], [5.25, 20.19, 36.32], [1.46, 7.17, 36.31], [5.22, 4.6, 36.3], [4.26, 9.13, 34.72], [2.41, 6.52, 34.76], [4.26, 3.88, 34.75], [2.47, 1.27, 34.79], [4.28, 7.14, 34.74], [2.42, 4.57, 34.71], [4.26, 1.93, 34.77], [2.49, 20.22, 34.77], [1.43, 3.81, 33.2], [5.22, 1.27, 33.13], [1.58, 19.54, 33.13], [5.12, 6.5, 33.13], [1.54, 1.89, 33.27], [5.28, 20.17, 33.15], [1.36, 7.18, 33.15], [5.17, 4.61, 33.15], [4.14, 8.98, 31.64], [2.45, 6.36, 31.85], [4.19, 3.8, 31.68], [2.57, 1.23, 31.78], [4.11, 7.09, 31.63], [2.3, 4.5, 31.55], [4.23, 1.98, 31.69], [2.57, 20.27, 31.66], [1.32, 14.21, 48.65], [5.41, 11.59, 48.64], [1.34, 9.0, 48.65], [5.42, 16.83, 48.62], [1.53, 12.39, 48.79], [5.21, 9.79, 48.89], [1.49, 17.62, 48.84], [5.24, 15.07, 48.85], [4.27, 19.53, 47.36], [2.48, 16.94, 47.35], [4.29, 14.34, 47.36], [2.47, 11.73, 47.33], [4.33, 17.56, 47.3], [2.47, 14.98, 47.32], [4.25, 12.37, 47.31], [2.46, 9.82, 47.32], [1.52, 14.32, 45.71], [5.23, 11.72, 45.71], [1.53, 9.11, 45.71], [5.24, 16.94, 45.71], [1.57, 12.33, 45.73], [5.22, 9.76, 45.75], [1.5, 17.57, 45.73], [5.23, 15.01, 45.74], [4.3, 19.53, 44.17], [2.46, 16.94, 44.17], [4.31, 14.33, 44.17], [2.46, 11.72, 44.17], [4.34, 17.55, 44.17], [2.47, 14.98, 44.17], [4.26, 12.36, 44.17], [2.47, 9.8, 44.17], [1.53, 14.32, 42.6], [5.23, 11.73, 42.6], [1.54, 9.12, 42.6], [5.23, 16.94, 42.6], [1.57, 12.34, 42.6], [5.24, 9.76, 42.6], [1.49, 17.58, 42.6], [5.24, 15.02, 42.6], [4.3, 19.53, 41.02], [2.46, 16.94, 41.02], [4.31, 14.33, 41.03], [2.46, 11.72, 41.02], [4.34, 17.55, 41.02], [2.47, 14.98, 41.02], [4.26, 12.36, 41.02], [2.47, 9.8, 41.03], [1.53, 14.32, 39.45], [5.23, 11.73, 39.45], [1.54, 9.12, 39.45], [5.23, 16.94, 39.45], [1.57, 12.34, 39.45], [5.24, 9.76, 39.45], [1.49, 17.58, 39.45], [5.24, 15.02, 39.45], [4.3, 19.53, 37.88], [2.46, 16.94, 37.88], [4.31, 14.33, 37.88], [2.46, 11.72, 37.88], [4.34, 17.55, 37.88], [2.47, 14.98, 37.88], [4.26, 12.36, 37.88], [2.47, 9.8, 37.88], [1.54, 14.31, 36.32], [5.23, 11.73, 36.29], [1.52, 9.14, 36.3], [5.25, 16.94, 36.35], [1.57, 12.32, 36.29], [5.21, 9.76, 36.29], [1.49, 17.58, 36.36], [5.26, 15.01, 36.34], [4.32, 19.53, 34.75], [2.5, 16.94, 34.83], [4.33, 14.33, 34.79], [2.48, 11.74, 34.71], [4.35, 17.55, 34.83], [2.49, 14.96, 34.77], [4.29, 12.35, 34.68], [2.42, 9.81, 34.68], [1.56, 14.33, 33.15], [5.28, 11.78, 33.04], [1.45, 9.16, 33.11], [5.28, 16.95, 33.27], [1.62, 12.34, 33.1], [5.15, 9.8, 33.1], [1.51, 17.58, 33.32], [5.31, 15.03, 33.24], [4.2, 19.35, 31.76], [2.59, 16.82, 31.9], [4.19, 14.39, 31.86], [2.68, 11.84, 31.6], [4.31, 17.5, 31.83], [2.47, 14.98, 31.6], [4.38, 12.56, 31.47], [2.39, 9.92, 31.53]], "largest_force_eV_per_A": 0.078}, "notes_on_the_results": {"warnings": ["The joined cell has rearranged, moving an atom of O in TaVO₅ by 2.1 Å, and another search could end elsewhere."]}, "run_times": ["structure search with the learned potential PET-MAD and D3 (360 atoms): 1,247 s on 16 vCPUs (AMD EPYC).", "r²SCAN+rVV10 potentials and edges of a bulk crystal in our DFT code, 2 runs (8 to 28 atoms): 8 to 12 s each on 16 vCPUs (Intel Xeon).", "HSE06 band edges of a bulk crystal in our DFT code (28 atoms): 8 s on 60 vCPUs (AMD EPYC).", "HSE06 band edges of a bulk crystal in our DFT code (8 atoms): 14 s on 16 vCPUs (Intel Xeon).", "r²SCAN+rVV10 relaxation of a slab in our DFT code, 2 runs (360 atoms): 3,276 to 3,719 s each on 60 vCPUs (Intel Xeon).", "r²SCAN+rVV10 single point of a slab in our DFT code (360 atoms): 435 s on 60 vCPUs (Intel Xeon).", "r²SCAN+rVV10 relaxation of a slab in our DFT code, 2 runs (168 to 192 atoms): 209 to 252 s each on 16 vCPUs (AMD EPYC).", "r²SCAN+rVV10 single point of a slab in our DFT code, 2 runs (168 to 192 atoms): 106 to 180 s each on 16 vCPUs (AMD EPYC, Intel Xeon)."]}